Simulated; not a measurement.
{"series": "Adsorption of single atoms on fluorinated monoclinic HfO₂(001), with 7.6 bridging F per nm²", "what_changes": "the element", "about": "These values are gathered from the members' own records, and the series may have further members that aren't given here. A pair of members is compared in the methods that have both. The methods disagree on it if two put it in opposite orders, each by more than any stated margin, and it's otherwise too close to tell if one is within that margin. Signs are counted likewise. A percentage is null where the mean size is within the margin. Agreement between methods doesn't show that they're right.", "quantities": [{"quantity": "adsorption energy, in eV", "methods_and_checks": ["Plane-wave PAW DFT, with one adsorbate in a periodic slab's cell. A learned potential proposed the poses, r²SCAN+rVV10 relaxed the best, and the other functionals took its lowest structure, which they relaxed again on metals and left as it was elsewhere, so another form may be lower in them. Each value is for the lowest structure found in which the adsorbate stays whole, counted from the clean slab and the free adsorbate, and is negative for binding. A member that reacted in every start, or in effect in its lowest structure, is missing. Reactions weren't searched for and no barrier was calculated, so a member with no remark on a lower product may be only metastable too. Members can also differ in their cell, as each one's coverage shows, and unlike surfaces in their slab's thickness and in how fully they're ended."], "members": [{"member": "H", "note": "0.9 per nm²; H bonded to the surface's O at 0.96 Å; counted from a metastable form of the clean slab; its class is unchecked against measurements", "r²SCAN+rVV10": -0.82, "rev-vdW-DF2": -0.93, "RPBE-D3": -0.7, "HSE06-D3": -0.81, "ωB97M-V": -0.59}, {"member": "N", "note": "0.9 per nm²; N bonded to the surface's Hf at 2.08 Å, with 1 Hf–O bond of the slab opened; counted from a metastable form of the clean slab; its class is unchecked against measurements", "r²SCAN+rVV10": -1.55, "rev-vdW-DF2": -1.91, "RPBE-D3": -1.69, "HSE06-D3": -1.6, "ωB97M-V": -1.39}, {"member": "O", "note": "0.9 per nm²; O bonded to the surface's Hf at 2.07 Å; counted from a metastable form of the clean slab; its class is unchecked against measurements", "r²SCAN+rVV10": -2.0, "rev-vdW-DF2": -2.26, "RPBE-D3": -1.75, "HSE06-D3": -1.75, "ωB97M-V": -1.88}, {"member": "F", "note": "0.9 per nm²; F bonded to the surface's Hf at 1.92 Å; counted from a metastable form of the clean slab; its class is unchecked against measurements", "r²SCAN+rVV10": -2.31, "rev-vdW-DF2": -2.34, "RPBE-D3": -2.04, "HSE06-D3": -2.0, "ωB97M-V": -2.08}, {"member": "Cl", "note": "0.9 per nm²; Cl bonded to the surface's Hf at 2.54 Å; counted from a metastable form of the clean slab; its class is unchecked against measurements", "r²SCAN+rVV10": -1.2, "rev-vdW-DF2": -1.17, "RPBE-D3": -0.96, "HSE06-D3": -1.01, "ωB97M-V": -0.82}], "agreement": {"margin": 0.05, "all methods": {"on_each_member's_sign": {"agree": 5, "disagree": 0}, "on_each_pair's_order": {"agree": 10, "disagree": 0}}, "rev-vdW-DF2 against r²SCAN+rVV10": {"on_each_member's_sign": {"agree": 5, "disagree": 0}, "on_each_pair's_order": {"agree": 10, "disagree": 0}, "mean_difference": -0.146, "mean_absolute_difference_as_percent_of_the_mean_size": 10.0, "mean_absolute_difference_in_changes_between_members_as_percent_of_their_mean_size": 26.7}, "RPBE-D3 against r²SCAN+rVV10": {"on_each_member's_sign": {"agree": 5, "disagree": 0}, "on_each_pair's_order": {"agree": 10, "disagree": 0}, "mean_difference": 0.148, "mean_absolute_difference_as_percent_of_the_mean_size": 12.9, "mean_absolute_difference_in_changes_between_members_as_percent_of_their_mean_size": 25.1}, "HSE06-D3 against r²SCAN+rVV10": {"on_each_member's_sign": {"agree": 5, "disagree": 0}, "on_each_pair's_order": {"agree": 10, "disagree": 0}, "mean_difference": 0.142, "mean_absolute_difference_as_percent_of_the_mean_size": 10.3, "mean_absolute_difference_in_changes_between_members_as_percent_of_their_mean_size": 25.4}, "ωB97M-V against r²SCAN+rVV10": {"on_each_member's_sign": {"agree": 5, "disagree": 0}, "on_each_pair's_order": {"agree": 10, "disagree": 0}, "mean_difference": 0.224, "mean_absolute_difference_as_percent_of_the_mean_size": 14.2, "mean_absolute_difference_in_changes_between_members_as_percent_of_their_mean_size": 15.6}}}]}